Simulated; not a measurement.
{"formula": "Mo3RhB3", "space_group": "Cmcm", "property": "orbital make-up of the electronic states", "method": {"name": "r²SCAN, with Löwdin's projections of the states", "program": "our DFT code", "known_error": "In our tests on 61 crystals, our DFT code and VASP agreed within 0.05 eV on a centre and 1 point on a share nine times in ten, but another choice of orbitals often changes a share by 10 to 60% of itself, and typically moves a centre by 0.1 eV, or by 0.3 for an early metal's d and 0.7 for a metal's p."}, "notes": ["Our DFT code projects the states on free atoms' orbitals, made orthogonal by Löwdin's method, and our own script averages over energy, so counts and shares are approximate.", "A shell's centre is the mean energy of the middle 80% of its filled states, over all its element's atoms, and its marks are the means around their 10% and 90% points. Its count includes its share of the bonds, so a formally empty shell has one too.", "Energies are from the Fermi level, and states are counted down to −12 eV, or −17 for Mo 4d and B 2p. A shell may have gaps between its marks, so its centre is a mean and needn't be a level. Weight in a distant band can pull a mark far out, and the centre too.", "Densities of states are of both spins, and are converged to about 5%, except beside narrow peaks and in dips. Those at the Fermi level are averaged over about 0.1 eV, so beside a steep edge they take in its tail.", "The rest of the states lies in shells that aren't named, such as most elements' outer s, or in no orbital, as between the atoms. Most metals' empty p shells aren't projected on, so their neighbours' counts and shares take in part of that weight."], "structure": {"cell": {"a": 3.185, "b": 8.633, "c": 11.091}, "sites": [["Mo", "4c", 0, 0.0009, 0.25], ["Mo", "8f", 0, 0.2857, 0.1141], ["Rh", "4a", 0, 0, 0], ["B", "4c", 0, 0.7085, 0.25], ["B", "8f", 0, 0.4066, 0.6112]], "relaxed_in": "r²SCAN", "starting_structure": "a guess, made by putting other elements into another crystal's structure, and relaxing or resizing it with learned potentials"}, "values": {"filled_shells": {"Mo 4d": {"electrons_per_atom": 5.1, "centre_eV": -3.37, "lower_mark_eV": -7.1, "upper_mark_eV": -0.7}, "Rh 4d": {"electrons_per_atom": 8.1, "centre_eV": -3.8, "lower_mark_eV": -6.4, "upper_mark_eV": -0.9}, "B 2p": {"electrons_per_atom": 2.5, "centre_eV": -4.96, "lower_mark_eV": -8.5, "upper_mark_eV": -2.1}}, "states_at_the_fermi_level_per_eV_per_atom": 0.47, "mean_states_per_eV_per_atom_in_ranges_from_the_fermi_level": {"−1.5 to 0 eV": 0.49, "−0.3 to 0 eV": 0.52, "0 to 0.3 eV": 0.37, "0 to 1.5 eV": 0.5}, "shares_at_the_fermi_level_percent": {"Mo 4d": 69, "Rh 4d": 19, "B 2p": 8, "the rest": 4}, "states_at_the_fermi_level_per_eV_per_atom_of_its_element": {"Mo 4d": 0.75, "Rh 4d": 0.61, "B 2p": 0.091}}, "ground_state": {"method": "r²SCAN", "program": "our DFT code", "energy_above_hull_meV_per_atom": 29, "magnetic_order": "none"}, "notes_on_the_results": {"notes": ["Within 1.5 eV of the Fermi level the density of states, per eV and atom and averaged over about 0.1 eV, is highest (0.84) at the upper end of that range. Within 1.5 eV of the Fermi level it is lowest (0.34) at +0.25 eV."]}, "run_times": {"this_property": ["Our DFT code, r²SCAN single point with density of states (14 atoms, 576 k-points, 2,904-point k-mesh for the density of states): 45 s on 16 vCPUs (AMD EPYC)."]}}